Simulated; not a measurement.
{"series": "Diffusion of the O vacancy, at charge +2, along grain boundaries of Al2O3 (corundum)", "what_changes": "the boundary", "about": "These values are gathered from the members' own records, and the series may have further members that aren't given here. A pair of members is compared in the methods that have both. The methods disagree on it if two put it in opposite orders, each by more than any stated margin, and it's otherwise too close to tell if one is within that margin. Signs are counted likewise. A percentage is null where the mean size is within the margin. Agreement between methods doesn't show that they're right.", "quantities": [{"quantity": "migration barrier in the easiest direction, in eV", "methods_and_checks": ["r²SCAN forms and saddles in the DFT code, from a learned potential's search, with the other methods as single points on those structures, scaled to their own lattices. They're at 0 K, with one defect in a small periodic cell. Each migration barrier counts from the lowest state in its own cell, so a boundary that binds the mover can have a higher one than the crystal and still carry more. A migration barrier leaves out the cost of forming the defect. A charged cell has no correction for its images. No antisites were sought. DD-PBE0 is a dielectric-dependent hybrid, whose share of exact exchange, 0.322, is one over r²SCAN's electronic permittivity of the host. This sort missed its lab check, of migration barriers in oxides. The mean error of r²SCAN was 2.69 eV for 6 measured activation energies, none in HfO₂ (75% of their size, with all of ours too low). Differences between movers in one oxide were off by 2.33 eV, or 166% of their measured size. A measured one can include the cost of forming the defect, which a migration barrier doesn't."], "members": [{"member": "(01-12) twin boundary", "r²SCAN": 1.1, "HSE06": 1.1, "DD-PBE0": 1.12, "PBEsol": 1.09}, {"member": "(10-14) twin boundary", "note": "For the O vacancy, at the boundary: the two grains differ in potential, which draws its charge to one side, and which a real boundary's space charge would partly screen.", "r²SCAN": 0.9, "HSE06": 0.87, "DD-PBE0": 0.9, "PBEsol": 0.89}], "agreement": {"margin": 0.05, "all methods": {"on_each_member's_sign": {"agree": 2, "disagree": 0}, "on_each_pair's_order": {"agree": 1, "disagree": 0}}, "HSE06 against r²SCAN": {"on_each_member's_sign": {"agree": 2, "disagree": 0}, "on_each_pair's_order": {"agree": 1, "disagree": 0}, "mean_difference": -0.015, "mean_absolute_difference_as_percent_of_the_mean_size": 1.5, "mean_absolute_difference_in_changes_between_members_as_percent_of_their_mean_size": 15.0}, "DD-PBE0 against r²SCAN": {"on_each_member's_sign": {"agree": 2, "disagree": 0}, "on_each_pair's_order": {"agree": 1, "disagree": 0}, "mean_difference": 0.01, "mean_absolute_difference_as_percent_of_the_mean_size": 1.0, "mean_absolute_difference_in_changes_between_members_as_percent_of_their_mean_size": 10.0}, "PBEsol against r²SCAN": {"on_each_member's_sign": {"agree": 2, "disagree": 0}, "on_each_pair's_order": {"agree": 1, "disagree": 0}, "mean_difference": -0.01, "mean_absolute_difference_as_percent_of_the_mean_size": 1.0, "mean_absolute_difference_in_changes_between_members_as_percent_of_their_mean_size": 0.0}}}, {"quantity": "migration barrier in the easiest direction less the perfect crystal's, in eV", "methods_and_checks": ["r²SCAN forms and saddles in the DFT code, from a learned potential's search, with the other methods as single points on those structures, scaled to their own lattices. They're at 0 K, with one defect in a small periodic cell. Each migration barrier counts from the lowest state in its own cell, so a boundary that binds the mover can have a higher one than the crystal and still carry more. A migration barrier leaves out the cost of forming the defect. A charged cell has no correction for its images. No antisites were sought. DD-PBE0 is a dielectric-dependent hybrid, whose share of exact exchange, 0.322, is one over r²SCAN's electronic permittivity of the host. This sort missed its lab check, of migration barriers in oxides. The mean error of r²SCAN was 2.69 eV for 6 measured activation energies, none in HfO₂ (75% of their size, with all of ours too low). Differences between movers in one oxide were off by 2.33 eV, or 166% of their measured size. A measured one can include the cost of forming the defect, which a migration barrier doesn't."], "members": [{"member": "(01-12) twin boundary", "r²SCAN": -0.78, "HSE06": -0.77, "DD-PBE0": -0.78, "PBEsol": -0.76}, {"member": "(10-14) twin boundary", "note": "For the O vacancy, at the boundary: the two grains differ in potential, which draws its charge to one side, and which a real boundary's space charge would partly screen.", "r²SCAN": -0.98, "HSE06": -0.99, "DD-PBE0": -1.0, "PBEsol": -0.96}], "agreement": {"margin": 0.05, "all methods": {"on_each_member's_sign": {"agree": 2, "disagree": 0}, "on_each_pair's_order": {"agree": 1, "disagree": 0}}, "HSE06 against r²SCAN": {"on_each_member's_sign": {"agree": 2, "disagree": 0}, "on_each_pair's_order": {"agree": 1, "disagree": 0}, "mean_difference": 0.0, "mean_absolute_difference_as_percent_of_the_mean_size": 1.1, "mean_absolute_difference_in_changes_between_members_as_percent_of_their_mean_size": 10.0}, "DD-PBE0 against r²SCAN": {"on_each_member's_sign": {"agree": 2, "disagree": 0}, "on_each_pair's_order": {"agree": 1, "disagree": 0}, "mean_difference": -0.01, "mean_absolute_difference_as_percent_of_the_mean_size": 1.1, "mean_absolute_difference_in_changes_between_members_as_percent_of_their_mean_size": 10.0}, "PBEsol against r²SCAN": {"on_each_member's_sign": {"agree": 2, "disagree": 0}, "on_each_pair's_order": {"agree": 1, "disagree": 0}, "mean_difference": 0.02, "mean_absolute_difference_as_percent_of_the_mean_size": 2.3, "mean_absolute_difference_in_changes_between_members_as_percent_of_their_mean_size": 0.0}}}]}